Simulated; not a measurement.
{"material": "I4/m Nb₅Se₄(110) on Ia-3 In₂O₃(110)", "family": "metals on semiconductors and insulators", "design": {"substrate": "In2O3", "film": "Nb5Se4", "fit": 1}, "method": "One abrupt interface between two stoichiometric slabs in vacuum, at 0 K, with the film strained to the substrate. Indices are on the axes of each space group's standard setting. Each crystal was relaxed beforehand in r²SCAN+rVV10 in VASP. The learned potential PET-MAD ranked its faces and endings, and with D3 chose the arrangement, and but for magnetic metals and some other magnets set the film's thinning and inner displacements and each slab's far face, which DFT holds as they are. r²SCAN+rVV10 in our DFT code (PAW, 480 eV, dipole correction) relaxed up to 6 Å on each side of the interface, and the same atoms of each slab alone, for up to three pairs of endings. The values are those of the pair with the highest work of separation less the cost of its two cuts, which is the potential's less what the bare slabs gain in DFT. Band edges are those of the unstrained bulk crystals in HSE06, plus any spin–orbit shift from r²SCAN in VASP, lined up by the atoms' potentials in each slab's middle, and followed to the interface along any field there.", "check_against_measurements": {"summary": "The barriers were compared with published measurements on 249 pairs, whatever face was measured and with a pair's two barriers related by its measured gap, and were 0.45 eV off for electrons and 0.53 for holes (root mean square), with the largest misses on wide gaps. Their differences between two substrates under one metal beat predicting none, though for electrons only narrowly without the gaps of over 5 eV, but those between two metals on one substrate didn't: they were 0.44 eV off against 0.38, though 70% of those measured at 0.2 eV or more had the right sign. The works were compared with those of 62 pairs, mostly from liquid drops on ceramics or glass and then raised by 28% (the median by which the solid metals' calculated surface energies exceed their liquids' measured surface tensions), and were 0.76 J/m² too high on average, most of all on nitrides, SiC and diamond, and their differences were worse than predicting none (1.04 against 0.54 J/m²). The dipole is unchecked. Where two metals' barriers were calculated to differ by 0.65 eV or more, the measured difference was typically a third of that, so a ranking of metals is the calculation's, and may not hold in real contacts. The 25 electron barriers that were calculated at 0.6 eV or less, with 1.5 eV or more for holes, were 0.5 eV too low on average. About a fifth of the library was added after this comparison: most of its magnets, ordered alloys and semimetals, every crystal of over 24 atoms, and those with Pr, Nd or a noble gas. Eleven electron barriers with those metals, seven of them Cr's, were then 0.77 eV off, or 0.43 without Cr on BN, which was 2.2 eV too low. Three more were stopped unfinished.", "properties": {"electron barrier": {"bar": "missed, with an error in a change of substrate of 0.63 eV, against a bar of 0.40 and 1.31 for predicting no change", "least_change_taken_as_resolved": "0.65 eV"}, "hole barrier": {"bar": "missed, with an error in a change of substrate of 0.80 eV, against a bar of 0.40 and 1.71 for predicting no change", "least_change_taken_as_resolved": "0.8 eV"}}, "failed": {"a barrier's change between two metals on one substrate": "an error of 0.44 eV, against a bar of 0.40 and 0.38 for predicting no change", "work of separation": "an error in a change of 1.04 J/m², against a bar of 0.45 and 0.54 for predicting no change"}}, "known_limit": "Against measurements of liquid metals on crystals with a gap, this method's works of separation did worse than predicting no change. They are those of ideal, clean faces, and can be many times the measured ones, above all on diamond, SiC and nitrides.", "warnings": ["Only those faces of In₂O₃ that have small cells were tried, so it may have one of lower energy.", "Nothing tests how far the two crystals would react in time, or whether this interface could be grown. Other faces, endings or oxygen contents can give very different values."], "caution": "Some of these results are doubtful; see the notes after them.", "substrate": {"formula": "In2O3", "space_group": "Ia-3", "lattice_lengths_A": [10.15, 10.15, 10.15], "face": "(110)", "cells_in_the_ending": 1, "outer_planes_before_relaxing": "InO₃, In₃O₂ at 0.4 Å, O at 0.6 Å, In₃O₃ at 2.0 Å", "on_the_relaxed_bare_face": "each element's outermost atom lies at a depth of 0.0 Å for O and 0.3 Å for In", "hse06_gap_eV": 2.6, "r2scan_rvv10_gap_without_spin_orbit_coupling_eV": 1.61, "spin_orbit_coupling_included": true, "bare_ionisation_energy_eV": 7.15, "bare_electron_affinity_eV": 4.54}, "film": {"formula": "Nb5Se4", "space_group": "I4/m", "lattice_lengths_A": [9.904, 9.904, 3.444], "face": "(110)", "cells_in_the_ending": 1, "outer_planes_before_relaxing": "NbSe, Se at 0.8 Å, Nb at 1.9 Å, Nb at 2.4 Å", "on_the_relaxed_bare_face": "each element's outermost atom lies at a depth of 0.0 Å for Se and 0.5 Å for Nb", "note": "The lattice lengths are the unstrained crystal's, and the bare levels the strained film's.", "bare_work_function_eV": 3.71}, "fit": "3 cells of Nb₅Se₄(110) on 1 of In₂O₃(110), with [1-1-3] along [1-1-1], in 72.9 Å² and 174 atoms; the film is strained by +2.5% and −1.8% in the plane and +0.0% along its normal", "values": {"electron_barrier_eV": -0.25, "hole_barrier_eV": 2.85, "work_of_separation_J_per_m2": 1.24, "shortest_distance_across_A": 2.1, "interface_dipole_eV": -0.59}, "standard_errors": {"work_of_separation_J_per_m2": 0.01, "electron_barrier_eV": 0.25, "hole_barrier_eV": 0.25, "interface_dipole_eV": 0.25, "shortest_distance_across_A": 0.01}, "definitions": {"electron_barrier_eV": "The substrate's conduction edge less the Fermi level.", "hole_barrier_eV": "The Fermi level less the substrate's valence edge.", "work_of_separation_J_per_m2": "The energy to part the interface into two relaxed slabs, with the film still strained.", "shortest_distance_across_A": "The shortest distance between an atom of the substrate and one of the film.", "interface_dipole_eV": "How far joining raises the film's levels against the substrate's, from where a common vacuum level puts them.", "standard_errors": "Rough allowances for tied endings, a field in a slab, charge in r²SCAN's bands or a semimetal's gap on the k-mesh. They aren't statistical, and leave out the method's own error."}, "search": ["the learned potential PET-MAD, with D3's dispersion, relaxed 64 placings of 2 pairs of endings, and has a work of separation of 1.43 J/m² for this one", "In₂O₃ ends, before relaxing and in one cell of its face, in InO₃, In₃O₂ at 0.4 Å, O at 0.6 Å, In₃O₃ at 2.0 Å", "Nb₅Se₄ ends, before relaxing and in one cell of its face, in NbSe, Se at 0.8 Å, Nb at 1.9 Å, Nb at 2.4 Å"], "other_endings": ["in the same DFT with In₂O₃ ending in In₃O₃, InO₃ at 0.4 Å, InO₃ at 1.8 Å, In₃O₂ at 2.1 Å, which ranks 0.02 J/m² behind: electron barrier −0.29 eV, hole barrier 2.89 eV, dipole −0.51 eV and work of separation 1.22 J/m², with a bare ionisation energy of 7.11 eV for In₂O₃ and Nb–O nearest across (its joined cell's furthest atom, of In, moved 0.50 Å; less sure, for charge in r²SCAN's own bands and a negative barrier)", "another pair of endings ties with the first, in this ranking or in the potential's alone, so its values could have come first"], "bonding": "shortest distance across 2.10 Å (Nb–O, the film's atom first); contacts within 1.17 times their covalent radii and 0.7 Å of both atoms' shortest: Nb–O 4.1 per nm² at 2.10–2.37 Å, Se–In 4.1 per nm² at 2.78–3.06 Å, Nb–In 1.4 per nm² at 2.82 Å", "structure": {"cell_A": [[8.79, 0.0, 0.0], [-2.93, 8.288, 0.0], [0.0, 0.0, 48.0]], "symbols": "In O O O In In O O O In O O In O In In O In O O In O O O In In O O O In O O In O In In O In O O In O O O In In O O O In O O In O In In O In O O In O O O In In O O O In O O In O In In O In O O In O O O In In O O O In O O In O In In O In O O In O O O In In O O O In O O In O In In O In O O Se Nb Se Nb Nb Nb Se Nb Se Se Nb Se Nb Nb Nb Se Nb Se Se Nb Se Nb Nb Nb Se Nb Se Se Nb Se Nb Nb Nb Se Nb Se Se Nb Se Nb Nb Nb Se Nb Se Se Nb Se Nb Nb Nb Se Nb Se", "substrate_atoms": 120, "positions_from_the_learned_potential_A": [[4.8, 3.09, 7.36], [0.32, 7.02, 7.14], [0.9, 1.31, 7.15], [5.42, 1.06, 7.25], [7.55, 1.3, 7.45], [1.69, 5.52, 7.41], [5.0, 7.52, 7.44], [6.85, 3.38, 7.39], [3.66, 4.84, 7.32], [-1.68, 7.5, 7.59], [0.86, 4.15, 8.73], [3.6, 2.32, 8.88], [4.21, 0.16, 8.76], [6.55, 5.87, 9.02], [1.47, 2.08, 9.06], [4.42, 6.23, 9.0], [2.29, 6.6, 9.16], [-1.25, 4.02, 9.31], [-0.66, 1.9, 9.45], [2.13, 0.01, 9.42], [1.68, 5.04, 10.65], [5.02, 7.53, 10.71], [5.0, 0.76, 10.7], [3.89, 4.95, 10.72], [4.2, 2.84, 10.91], [-1.66, 6.98, 10.87], [6.28, 3.26, 10.98], [1.97, 2.92, 11.04], [-0.42, 5.16, 11.03], [7.11, 1.17, 11.14], [-0.69, 8.17, 12.34], [1.97, 6.18, 12.4], [4.2, 6.35, 12.42], [-0.43, 2.22, 12.6], [-1.47, 4.14, 12.66], [4.4, 0.0, 12.66], [6.29, 6.06, 12.73], [1.66, 1.93, 12.9], [3.89, 2.11, 12.92], [6.55, 0.11, 12.99], [-1.27, 7.11, 14.22], [6.29, 3.13, 14.29], [3.89, 5.39, 14.3], [-0.43, 5.05, 14.36], [1.66, 5.46, 14.46], [7.52, 1.31, 14.46], [1.97, 3.35, 14.56], [0.85, 7.53, 14.62], [0.85, 0.76, 14.62], [4.2, 3.25, 14.7], [3.78, 8.29, 15.93], [-2.24, 6.44, 15.99], [7.13, 4.28, 16.01], [3.62, 1.74, 16.19], [4.4, 6.22, 16.25], [1.47, 2.07, 16.25], [-0.69, 2.41, 16.31], [1.66, 8.15, 16.49], [2.24, 5.99, 16.51], [5.01, 4.15, 16.57], [7.52, 0.9, 17.8], [2.08, 3.39, 17.88], [-0.85, 4.9, 17.89], [0.96, 0.79, 17.95], [-1.66, 6.97, 18.05], [4.2, 2.83, 18.05], [0.43, 7.38, 18.14], [4.9, 7.04, 18.2], [5.43, 1.02, 18.21], [1.27, 5.32, 18.29], [5.17, 4.03, 19.52], [7.83, 2.04, 19.58], [1.27, 2.21, 19.6], [2.5, 6.37, 19.78], [4.4, 0.0, 19.84], [-1.47, 4.14, 19.84], [3.36, 1.92, 19.9], [4.59, 6.08, 20.08], [-1.97, 6.25, 20.1], [0.69, 4.26, 20.16], [4.59, 2.97, 21.39], [0.43, 7.27, 21.47], [0.96, 1.24, 21.47], [5.43, 0.9, 21.53], [7.52, 1.31, 21.63], [1.66, 5.46, 21.63], [4.9, 7.49, 21.73], [6.71, 3.39, 21.79], [3.78, 4.9, 21.8], [-1.66, 7.39, 21.87], [0.85, 4.15, 23.11], [3.65, 2.29, 23.18], [4.2, 0.13, 23.15], [6.53, 5.87, 23.4], [1.48, 2.09, 23.35], [4.37, 6.24, 23.39], [2.21, 6.54, 23.55], [-1.26, 4.01, 23.65], [8.13, 1.88, 23.71], [2.07, 0.01, 23.78], [1.63, 5.0, 25.0], [4.96, 7.59, 25.02], [5.15, 0.73, 24.98], [3.82, 4.93, 25.09], [4.26, 2.83, 25.19], [-1.69, 6.94, 25.22], [6.35, 3.23, 25.39], [1.98, 2.9, 25.29], [-0.41, 5.15, 25.42], [7.21, 1.24, 25.52], [-0.58, 7.96, 26.7], [2.0, 6.07, 27.13], [4.15, 6.38, 26.61], [-0.21, 2.06, 27.12], [7.24, 4.28, 27.07], [1.48, 8.21, 26.79], [6.13, 6.0, 26.9], [1.82, 1.65, 26.91], [3.91, 1.98, 27.12], [6.48, 0.09, 27.41], [0.94, 6.12, 40.86], [8.46, 0.8, 40.42], [2.28, 1.03, 40.28], [1.16, 8.03, 38.96], [0.09, 2.58, 38.43], [-1.88, 8.11, 38.14], [0.07, 6.73, 36.9], [2.67, 6.97, 36.27], [1.45, 1.61, 36.14], [1.78, 7.61, 33.91], [0.55, 2.25, 33.78], [-1.74, 8.03, 33.18], [0.2, 6.66, 32.03], [1.08, 3.94, 31.53], [2.1, 1.2, 31.15], [1.05, 8.14, 29.94], [1.71, 5.67, 29.31], [0.45, 0.21, 29.32], [-1.01, 3.35, 40.86], [3.57, 6.33, 40.42], [6.18, 6.55, 40.28], [-0.8, 5.27, 38.96], [3.99, 8.11, 38.43], [4.95, 5.35, 38.14], [6.91, 3.97, 36.9], [0.72, 4.2, 36.27], [5.35, 7.14, 36.14], [-0.18, 4.85, 33.91], [4.46, 7.77, 33.78], [5.07, 5.25, 33.16], [7.02, 3.89, 32.03], [7.98, 1.19, 31.56], [6.01, 6.69, 31.16], [-0.83, 5.33, 29.96], [-0.42, 2.81, 29.14], [4.38, 5.76, 29.35], [5.82, 0.59, 40.86], [1.62, 3.56, 40.42], [4.23, 3.79, 40.28], [6.04, 2.51, 38.96], [2.04, 5.34, 38.43], [3.0, 2.59, 38.14], [4.96, 1.2, 36.9], [7.55, 1.44, 36.27], [3.4, 4.37, 36.14], [6.66, 2.08, 33.91], [2.51, 5.01, 33.78], [3.13, 2.5, 33.2], [5.08, 1.13, 32.03], [3.05, 6.67, 31.56], [3.99, 3.9, 31.13], [5.92, 2.59, 29.93], [6.61, 0.11, 29.47], [2.29, 3.1, 29.26]], "relaxed_positions_A": [[4.8, 3.09, 7.36], [0.32, 7.02, 7.14], [0.9, 1.31, 7.15], [5.42, 1.06, 7.25], [7.55, 1.3, 7.45], [1.69, 5.52, 7.41], [5.0, 7.52, 7.44], [6.85, 3.38, 7.39], [3.66, 4.84, 7.32], [-1.68, 7.5, 7.59], [0.86, 4.15, 8.73], [3.6, 2.32, 8.88], [4.21, 0.16, 8.76], [6.55, 5.87, 9.02], [1.47, 2.08, 9.06], [4.42, 6.23, 9.0], [2.29, 6.6, 9.16], [-1.25, 4.02, 9.31], [-0.66, 1.9, 9.45], [2.13, 0.01, 9.42], [1.68, 5.04, 10.65], [5.02, 7.53, 10.71], [5.0, 0.76, 10.7], [3.89, 4.95, 10.72], [4.2, 2.84, 10.91], [-1.66, 6.98, 10.87], [6.28, 3.26, 10.98], [1.97, 2.92, 11.04], [-0.42, 5.16, 11.03], [7.11, 1.17, 11.14], [-0.69, 8.17, 12.34], [1.97, 6.18, 12.4], [4.2, 6.35, 12.42], [-0.43, 2.22, 12.6], [-1.47, 4.14, 12.66], [4.4, 0.0, 12.66], [6.29, 6.06, 12.73], [1.66, 1.93, 12.9], [3.89, 2.11, 12.92], [6.55, 0.11, 12.99], [-1.27, 7.11, 14.22], [6.29, 3.13, 14.29], [3.89, 5.39, 14.3], [-0.43, 5.05, 14.36], [1.66, 5.46, 14.46], [7.52, 1.31, 14.46], [1.97, 3.35, 14.56], [0.85, 7.53, 14.62], [0.85, 0.76, 14.62], [4.2, 3.25, 14.7], [3.78, 8.29, 15.93], [-2.24, 6.44, 15.99], [7.13, 4.28, 16.01], [3.62, 1.74, 16.19], [4.4, 6.22, 16.25], [1.47, 2.07, 16.25], [-0.69, 2.41, 16.31], [1.66, 8.15, 16.49], [2.24, 5.99, 16.51], [5.01, 4.15, 16.57], [7.52, 0.9, 17.8], [2.08, 3.39, 17.88], [-0.85, 4.9, 17.89], [0.96, 0.79, 17.95], [-1.66, 6.97, 18.05], [4.2, 2.83, 18.05], [0.43, 7.38, 18.14], [4.9, 7.04, 18.2], [5.43, 1.02, 18.21], [1.27, 5.32, 18.29], [5.17, 4.03, 19.52], [7.83, 2.04, 19.58], [1.27, 2.21, 19.6], [2.5, 6.37, 19.78], [4.4, 0.0, 19.84], [-1.47, 4.14, 19.84], [3.36, 1.92, 19.9], [4.59, 6.08, 20.08], [-1.97, 6.25, 20.1], [0.69, 4.26, 20.16], [4.59, 2.97, 21.39], [0.43, 7.27, 21.47], [0.96, 1.24, 21.47], [5.43, 0.9, 21.53], [7.52, 1.31, 21.63], [1.66, 5.46, 21.63], [4.9, 7.49, 21.73], [6.71, 3.39, 21.79], [3.78, 4.9, 21.8], [-1.66, 7.39, 21.87], [0.85, 4.16, 23.09], [3.65, 2.28, 23.17], [4.2, 0.13, 23.17], [6.53, 5.87, 23.37], [1.48, 2.09, 23.37], [4.37, 6.23, 23.4], [2.21, 6.54, 23.53], [-1.25, 4.0, 23.67], [8.12, 1.87, 23.71], [2.07, 0.0, 23.76], [1.64, 5.01, 25.03], [4.96, 7.59, 25.02], [5.14, 0.73, 24.98], [3.83, 4.92, 25.07], [4.25, 2.82, 25.2], [-1.68, 6.93, 25.22], [6.34, 3.22, 25.37], [1.98, 2.9, 25.29], [-0.41, 5.13, 25.41], [7.21, 1.23, 25.55], [-0.58, 7.98, 26.67], [2.01, 6.08, 27.05], [4.16, 6.37, 26.62], [-0.23, 2.11, 27.09], [7.25, 4.25, 27.06], [1.48, 8.21, 26.8], [6.14, 5.98, 26.87], [1.8, 1.66, 26.94], [3.9, 1.97, 27.14], [6.49, 0.09, 27.41], [0.93, 6.14, 40.92], [8.45, 0.82, 40.48], [2.27, 1.05, 40.34], [1.15, 8.06, 39.02], [0.08, 2.6, 38.49], [-1.89, 8.13, 38.2], [0.07, 6.75, 36.96], [2.66, 6.99, 36.33], [1.44, 1.63, 36.2], [1.77, 7.63, 33.97], [0.55, 2.27, 33.84], [-1.74, 8.06, 33.16], [0.24, 6.68, 32.07], [1.08, 3.96, 31.57], [2.05, 1.26, 31.13], [0.99, 8.18, 29.97], [1.74, 5.73, 29.38], [0.44, 0.23, 29.28], [-1.02, 3.37, 40.92], [3.57, 6.35, 40.48], [6.18, 6.57, 40.34], [-0.8, 5.29, 39.02], [3.99, 8.13, 38.49], [4.95, 5.37, 38.2], [6.9, 3.99, 36.96], [0.71, 4.22, 36.33], [5.35, 7.16, 36.2], [-0.18, 4.87, 33.97], [4.45, 7.8, 33.84], [5.07, 5.26, 33.17], [7.03, 3.88, 32.06], [7.98, 1.18, 31.6], [5.97, 6.73, 31.15], [-0.84, 5.37, 30.01], [-0.45, 2.77, 29.2], [4.38, 5.77, 29.31], [5.82, 0.61, 40.92], [1.61, 3.58, 40.48], [4.22, 3.81, 40.34], [6.03, 2.53, 39.02], [2.03, 5.37, 38.49], [2.99, 2.61, 38.2], [4.95, 1.23, 36.96], [7.55, 1.46, 36.33], [3.39, 4.39, 36.2], [6.65, 2.1, 33.97], [2.5, 5.03, 33.84], [3.13, 2.51, 33.19], [5.09, 1.12, 32.06], [3.09, 6.68, 31.62], [3.96, 3.94, 31.12], [5.88, 2.62, 29.96], [6.59, 0.08, 29.51], [2.23, 3.17, 29.25]], "largest_force_eV_per_A": 0.039}, "notes_on_the_results": {"warnings": ["The Fermi level has reached r²SCAN's own conduction band, whose carriers hold it back, so the barriers are less sure. The edges are read just behind the relaxed atoms.", "A negative barrier's size isn't reliable, since the edges were corrected after the charge had settled, and the k-mesh misses the band's extremum. It means that there is little or no barrier, and that the other is about the gap."]}, "run_times": ["structure search with the learned potential PET-MAD and D3 (174 atoms): 481 s on 16 vCPUs (Intel Xeon).", "r²SCAN+rVV10 potentials and edges of a bulk crystal in our DFT code (40 atoms): 42 s on 16 vCPUs (Intel Xeon).", "HSE06 band edges of a bulk crystal in our DFT code (40 atoms): 15 s on 60 vCPUs (AMD EPYC).", "r²SCAN+rVV10 relaxation of a slab in our DFT code, 5 runs (54 to 174 atoms): 66 to 401 s each on 16 vCPUs (AMD EPYC, Intel Xeon).", "r²SCAN+rVV10 single point of a slab in our DFT code, 2 runs (174 atoms): 180 to 200 s each on 60 vCPUs (AMD EPYC).", "r²SCAN+rVV10 single point of a slab in our DFT code, 3 runs (54 to 120 atoms): 48 to 117 s each on 16 vCPUs (AMD EPYC)."]}